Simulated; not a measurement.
{"subject": "Diffusion of S along the Σ5 (210)[001] symmetric tilt boundary of Rh (fcc)", "series": ["Solutes and the host's own atoms diffusing along the Σ5 (210)[001] symmetric tilt boundary of Rh (fcc), in which the moving element changes", "Diffusion of S along grain boundaries of Rh (fcc), in which the boundary changes", "Diffusion of S along the Σ5 (210)[001] symmetric tilt boundary of metals, in which the host changes"], "method": "Plane-wave PAW r²SCAN, at a cutoff of 450 eV, with no spin–orbit coupling, zero-point energy, tunnelling or entropy. The periodic cell has 150 sites and one defect, 8.5 Å from its images. Its size is fixed, as are the atoms at its second boundary, 13.1 Å away. The perfect crystal's cell has 108 sites, and meshes that are about as dense. A learned potential proposed the defect's forms and the hops between them, some of several atoms at once, within about 4.5 Å of the boundary. An optimiser of ours then relaxed on r²SCAN's forces the forms that might be lowest, and the forms and saddles of the lowest routes, aiming at 0.03 eV/Å, on 5 k-points and with a Gaussian smearing of 0.25 eV. Those runs had no spin. It passed by those of the host's hops that the potential, corrected by the case's DFT results, put about 0.3 eV or more under their route's top. Hops in which atoms pass from site to site in a ring round the cell were left out. Each relaxed hop was traced from end to end, in steps that move no atom by more than about 1 Å, so a short one may have no points but its ends and its top. No frequencies were calculated. Each energy is a single point on 25 k-points, with a search for lower electronic states, extrapolated from a smearing of 0.15 eV. There the program solves a few k-points and interpolates to the rest, and the search's trials take a coarser mesh. The other methods are such single points on r²SCAN's deciding structures, on 25 k-points, scaled to their own volume of Rh: PBEsol (360 eV, lengths × 0.9943) and RPBE (360 eV, lengths × 1.0142). Lengths, charges and moments are r²SCAN's. A route is a chain of hops that carries S on without end, at least partly along the named direction, and its migration barrier is its highest point over that defect's lowest form. A guest and its vacancy or extra atom travel together, within about half the cell's width, so routes on which they part are left out. Each activation energy counts from the lowest state in its own cell, so where the boundary binds the mover it can have a higher one than the crystal and still carry more. An activation energy adds the cost of forming that defect from the lowest state of S in the same cell, with the host's atoms taken from or given to the perfect crystal.", "known_errors": "In random cases without a gap, a second search, twice as hard and on another potential, changed the easiest direction's value by 0.03 eV on average (2% of the mean value), and by over 0.1 eV in 4 of 32, and the other direction's by 0.02 eV on average (1% of the mean value), and by over 0.1 eV in 3 of 32. In tests, mostly of metals' grain boundaries, a new search in a cell of about twice the area changed the easiest direction's value by 0.15 eV on average (8% of the mean value), and by over 0.1 eV in 7 of 12, and the other direction's by 0.13 eV on average (6% of the mean value), and by over 0.1 eV in 3 of 11. One ordered boundary or interface at 0 K isn't a real one, which is more disordered and has many routes.", "lab_check": "This sort missed its lab check, of activation energies in metals. Differences between guests in one metal were off by 0.41 eV, or 148% of their measured size. Differences between metals' self-diffusion were off by 0.50 eV, or 54% of their measured size. Most guests' measurements are of the triple product, which includes segregation, and were compared with the route's top over the guest in the perfect crystal. The median of three of our higher-energy boundaries stood for a polycrystal. Each was taken in its easiest direction, though a real polycrystal needs the harder ones too.", "clean_boundary": {"method": "r²SCAN", "crystal": "fcc", "sigma": 5, "disorientation_deg": 36.87, "energy_J_m2": 1.457, "excess_volume_A": 0.38, "work_of_separation_J_m2": 4.15, "roomiest_hole_radius_A": 2.2, "roomiest_hole_radius_in_the_bulk_A": 1.9, "repeat_in_coincidence_cells": 1, "found_by": "A search of 1,798 trials on interatomic potentials, ranked by the learned PET-MAD, varied the grains' slide, the boundary's number of atoms and its repeat, at the crystal's composition. r²SCAN relaxed the lowest candidates, and this is the lowest of those that ended soundly, or the simplest that ties with it."}, "in_the_perfect_crystal": [{"defect": "S on a site", "searched": {"PET-MAD": {"starts": 5, "forms": 1}, "r²SCAN": {"forms": 1}}, "forms": [{"form": "A", "S": {"neighbours_A": {"Rh": [2.33, 2.34, 2.34, 2.34]}, "next_atom_beyond_those_A": 2.76, "Voronoi_volume_A3": 13.6, "from_the_nearest_Rh_site_A": 0.58, "Bader_charge_e": -0.33}, "over_the_lowest_form_eV": {"r²SCAN": 0.0}}], "lowest_form_over_the_lowest_state_of_S_here_eV": {"r²SCAN": 0.0, "PBEsol": 0.0, "RPBE": 0.0}}, {"defect": "S in place of Rh, with one Rh vacancy", "searched": {"PET-MAD": {"starts": 20, "forms": 13, "paths": 156}, "r²SCAN": {"forms": 2, "paths": 8, "further_tops_looked_at": 1}}, "forms": [{"form": "A", "S": {"neighbours_A": {"Rh": [2.31, 2.31, 2.32, 2.32]}, "next_atom_beyond_those_A": 2.85, "Voronoi_volume_A3": 15.9, "from_the_nearest_Rh_site_A": 0.9, "Bader_charge_e": -0.32}, "emptiest_Rh_site_before_it_was_emptied": {"neighbours_A": {"Rh": [2.69, 2.69, 2.69, 2.69, 2.69, 2.69, 2.69, 2.69, 2.69, 2.69, 2.69, 2.69]}, "next_atom_beyond_those_A": 3.8, "Voronoi_volume_A3": 13.7}, "nearest_atom_to_that_site_now_A": 1.79, "S_to_that_A": 1.79, "over_the_lowest_form_eV": {"r²SCAN": 0.0}}, {"form": "B", "S": {"neighbours_A": {"Rh": [2.29, 2.29, 2.42, 2.43]}, "next_atom_beyond_those_A": 2.76, "Voronoi_volume_A3": 14.8, "from_the_nearest_Rh_site_A": 0.54, "Bader_charge_e": -0.34}, "emptiest_Rh_site_before_it_was_emptied": {"neighbours_A": {"Rh": [2.69, 2.69, 2.69, 2.69, 2.69, 2.69, 2.69, 2.69, 2.69, 2.69, 2.69, 2.69]}, "next_atom_beyond_those_A": 3.8, "Voronoi_volume_A3": 13.7}, "nearest_atom_to_that_site_now_A": 2.57, "S_to_that_A": 2.57, "over_the_lowest_form_eV": {"r²SCAN": 0.26}}], "lowest_form_over_the_lowest_state_of_S_here_eV": {"r²SCAN": 1.12, "PBEsol": 1.4, "RPBE": 1.11}, "main_hops": [{"hop": 1, "between_forms": ["B", "A"], "atoms_that_move_A": [["S", 1.7]], "S_at_the_top": {"neighbours_A": {"Rh": [2.27, 2.32, 2.45, 2.57, 2.66, 2.81, 2.86]}, "next_atom_beyond_those_A": 2.94, "Voronoi_volume_A3": 15.0, "Bader_charge_e": -0.35}, "top_over_its_two_ends_eV": {"r²SCAN": [0.01, 0.26]}, "top_over_the_lowest_form_eV": {"r²SCAN": 0.26}}, {"hop": 2, "between_forms": ["B", "A"], "atoms_that_move_A": [["Rh", 2.61]], "Rh_at_the_top": {"neighbours_A": {"S": [2.23], "Rh": [2.47, 2.56, 2.64, 2.64, 2.85]}, "next_atom_beyond_those_A": 3.08, "Voronoi_volume_A3": 17.2, "Bader_charge_e": 0.13}, "top_over_its_two_ends_eV": {"r²SCAN": [0.79, 1.05]}, "top_over_the_lowest_form_eV": {"r²SCAN": 1.05}}], "lowest_route_in_any_direction": {"hops_in_a_repeat": 6, "repeat_A": 2.69, "highest_hop": 2, "migration_barrier_eV": {"r²SCAN": 1.05, "PBEsol": 1.11, "RPBE": 0.96}}}, {"defect": "S as an interstitial, or on a site beside an interstitial Rh atom", "searched": {"PET-MAD": {"starts": 45, "forms": 3, "paths": 24}, "r²SCAN": {"forms": 2, "paths": 1}}, "forms": [{"form": "A", "S": {"neighbours_A": {"Rh": [2.13, 2.13, 2.13, 2.13, 2.13, 2.13]}, "next_atom_beyond_those_A": 3.34, "Voronoi_volume_A3": 9.7, "from_the_nearest_Rh_site_A": 1.9, "Bader_charge_e": -0.2}, "over_the_lowest_form_eV": {"r²SCAN": 0.0}}, {"form": "B", "S": {"neighbours_A": {"Rh": [2.04, 2.04, 2.04, 2.04]}, "next_atom_beyond_those_A": 3.17, "Voronoi_volume_A3": 11.7, "from_the_nearest_Rh_site_A": 1.64, "Bader_charge_e": -0.05}, "over_the_lowest_form_eV": {"r²SCAN": 1.39}}], "lowest_form_over_the_lowest_state_of_S_here_eV": {"r²SCAN": 0.86, "PBEsol": 1.03, "RPBE": 0.73}, "main_hops": [{"hop": 1, "between_forms": ["B", "A"], "atoms_that_move_A": [["S", 1.64]], "S_at_the_top": {"neighbours_A": {"Rh": [2.01, 2.01, 2.02, 2.27]}, "next_atom_beyond_those_A": 2.67, "Voronoi_volume_A3": 10.9, "Bader_charge_e": -0.14}, "top_over_its_two_ends_eV": {"r²SCAN": [0.48, 1.87]}, "top_over_the_lowest_form_eV": {"r²SCAN": 1.87}}], "lowest_route_in_any_direction": {"hops_in_a_repeat": 2, "repeat_A": 2.69, "highest_hop": 1, "migration_barrier_eV": {"r²SCAN": 1.87, "PBEsol": 1.97, "RPBE": 1.74}}}], "at_the_boundary": [{"defect": "S on a site", "searched": {"PET-MAD": {"starts": 27, "forms": 12}, "r²SCAN": {"forms": 2}}, "forms": [{"form": "A", "S": {"height_A": 1.39, "neighbours_A": {"Rh": [2.26, 2.33, 2.34, 2.34, 2.4]}, "next_atom_beyond_those_A": 2.75, "Voronoi_volume_A3": 13.0, "from_the_nearest_Rh_site_A": 0.31, "Bader_charge_e": -0.38}, "over_the_lowest_form_eV": {"r²SCAN": 0.0}}], "lowest_form_over_the_lowest_state_of_S_here_eV": {"r²SCAN": 0.08, "PBEsol": 0.0, "RPBE": 0.11}}, {"defect": "S in place of Rh, with one Rh vacancy", "searched": {"PET-MAD": {"starts": 252, "forms": 273, "paths": 704}, "r²SCAN": {"forms": 19, "paths": 8, "further_tops_looked_at": 27}}, "forms": [{"form": "A", "S": {"height_A": 0.07, "neighbours_A": {"Rh": [2.16, 2.25, 2.26, 2.26, 2.29]}, "next_atom_beyond_those_A": 2.87, "Voronoi_volume_A3": 13.1, "from_the_nearest_Rh_site_A": 2.12, "Bader_charge_e": -0.31}, "emptiest_Rh_site_before_it_was_emptied": {"height_A": 1.15, "neighbours_A": {"Rh": [2.37, 2.58, 2.58, 2.6, 2.6, 2.65, 2.65, 2.78, 2.78, 2.85]}, "next_atom_beyond_those_A": 3.63, "Voronoi_volume_A3": 14.3}, "nearest_atom_to_that_site_now_A": 2.06, "S_to_that_A": 2.24, "over_the_lowest_form_eV": {"r²SCAN": 0.0}}, {"form": "B", "S": {"height_A": 0.06, "neighbours_A": {"Rh": [2.19, 2.2, 2.25, 2.26, 2.26]}, "next_atom_beyond_those_A": 2.94, "Voronoi_volume_A3": 12.8, "from_the_nearest_Rh_site_A": 2.18, "Bader_charge_e": -0.31}, "emptiest_Rh_site_before_it_was_emptied": {"height_A": 1.22, "neighbours_A": {"Rh": [2.37, 2.59, 2.59, 2.6, 2.61, 2.64, 2.64, 2.79, 2.83, 2.83]}, "next_atom_beyond_those_A": 3.64, "Voronoi_volume_A3": 14.4}, "nearest_atom_to_that_site_now_A": 2.06, "S_to_that_A": 2.27, "over_the_lowest_form_eV": {"r²SCAN": 0.04}}, {"form": "C", "S": {"height_A": 1.12, "neighbours_A": {"Rh": [2.27, 2.27, 2.29, 2.31, 2.36, 2.61]}, "next_atom_beyond_those_A": 3.07, "Voronoi_volume_A3": 13.4, "from_the_nearest_Rh_site_A": 0.99, "Bader_charge_e": -0.33}, "emptiest_Rh_site_before_it_was_emptied": {"height_A": 1.15, "neighbours_A": {"Rh": [2.37, 2.58, 2.58, 2.6, 2.6, 2.65, 2.65, 2.78, 2.78, 2.85]}, "next_atom_beyond_those_A": 3.63, "Voronoi_volume_A3": 14.3}, "nearest_atom_to_that_site_now_A": 1.81, "S_to_that_A": 3.82, "host_atoms_well_off_their_sites": 1, "over_the_lowest_form_eV": {"r²SCAN": 0.12}}, {"form": "D", "S": {"height_A": 1.4, "neighbours_A": {"Rh": [2.25, 2.29, 2.33, 2.35, 2.41, 2.64, 2.82]}, "next_atom_beyond_those_A": 2.85, "Voronoi_volume_A3": 12.8, "from_the_nearest_Rh_site_A": 0.33, "Bader_charge_e": -0.38}, "emptiest_Rh_site_before_it_was_emptied": {"height_A": 1.15, "neighbours_A": {"Rh": [2.37, 2.58, 2.58, 2.6, 2.6, 2.65, 2.65, 2.78, 2.78, 2.85]}, "next_atom_beyond_those_A": 3.63, "Voronoi_volume_A3": 14.3}, "nearest_atom_to_that_site_now_A": 2.09, "S_to_that_A": 3.71, "over_the_lowest_form_eV": {"r²SCAN": 0.28}}, {"form": "E", "S": {"height_A": 1.15, "neighbours_A": {"Rh": [2.22, 2.25, 2.26, 2.27, 2.41]}, "next_atom_beyond_those_A": 2.93, "Voronoi_volume_A3": 13.7, "from_the_nearest_Rh_site_A": 0.8, "Bader_charge_e": -0.31}, "emptiest_Rh_site_before_it_was_emptied": {"height_A": 1.15, "neighbours_A": {"Rh": [2.37, 2.58, 2.58, 2.6, 2.6, 2.65, 2.65, 2.78, 2.78, 2.85]}, "next_atom_beyond_those_A": 3.63, "Voronoi_volume_A3": 14.3}, "nearest_atom_to_that_site_now_A": 2.09, "S_to_that_A": 4.52, "over_the_lowest_form_eV": {"r²SCAN": 0.32}}, {"form": "F", "S": {"height_A": 1.4, "neighbours_A": {"Rh": [2.26, 2.32, 2.33, 2.34, 2.35, 2.53, 2.82, 2.83, 2.87]}, "next_atom_beyond_those_A": 3.27, "Voronoi_volume_A3": 12.4, "from_the_nearest_Rh_site_A": 0.36, "Bader_charge_e": -0.39}, "emptiest_Rh_site_before_it_was_emptied": {"height_A": 1.15, "neighbours_A": {"Rh": [2.37, 2.58, 2.58, 2.6, 2.6, 2.65, 2.65, 2.78, 2.78, 2.85]}, "next_atom_beyond_those_A": 3.63, "Voronoi_volume_A3": 14.3}, "nearest_atom_to_that_site_now_A": 2.05, "S_to_that_A": 3.79, "host_atoms_well_off_their_sites": 1, "over_the_lowest_form_eV": {"r²SCAN": 0.4}}, {"form": "G", "S": {"height_A": 0.05, "neighbours_A": {"Rh": [2.14, 2.15, 2.18, 2.19, 2.2]}, "next_atom_beyond_those_A": 3.31, "Voronoi_volume_A3": 13.2, "from_the_nearest_Rh_site_A": 1.88, "Bader_charge_e": -0.26}, "emptiest_Rh_site_before_it_was_emptied": {"height_A": 1.22, "neighbours_A": {"Rh": [2.37, 2.59, 2.59, 2.6, 2.61, 2.64, 2.64, 2.79, 2.83, 2.83]}, "next_atom_beyond_those_A": 3.64, "Voronoi_volume_A3": 14.4}, "nearest_atom_to_that_site_now_A": 2.14, "S_to_that_A": 3.48, "over_the_lowest_form_eV": {"r²SCAN": 0.64}}], "lowest_form_over_the_lowest_state_of_S_here_eV": {"r²SCAN": 0.87, "PBEsol": 0.98, "RPBE": 0.8}, "main_hops": [{"hop": 1, "between_forms": ["D", "A"], "atoms_that_move_A": [["S", 2.34]], "S_at_the_top": {"height_A": 0.82, "neighbours_A": {"Rh": [2.16, 2.19, 2.2, 2.21]}, "next_atom_beyond_those_A": 2.83, "Voronoi_volume_A3": 14.3, "Bader_charge_e": -0.29}, "top_over_its_two_ends_eV": {"r²SCAN": [0.19, 0.47]}, "top_over_the_lowest_form_eV": {"r²SCAN": 0.47}}, {"hop": 2, "between_forms": ["F", "C"], "atoms_that_move_A": [["Rh", 2.25], ["Rh", 2.17], ["Rh", 1.01]], "Rh_at_the_top": {"height_A": 1.26, "neighbours_A": {"Rh": [2.44, 2.55, 2.56, 2.58, 2.59, 2.6, 2.74, 2.93, 3.08]}, "next_atom_beyond_those_A": 3.24, "Voronoi_volume_A3": 15.5, "Bader_charge_e": -0.01}, "top_over_its_two_ends_eV": {"r²SCAN": [0.57, 0.85]}, "top_over_the_lowest_form_eV": {"r²SCAN": 0.98}}, {"hop": 3, "between_forms": ["E", "G"], "atoms_that_move_A": [["S", 2.9]], "S_at_the_top": {"height_A": 0.03, "neighbours_A": {"Rh": [2.11, 2.11, 2.13, 2.39, 2.49, 2.7]}, "next_atom_beyond_those_A": 3.12, "Voronoi_volume_A3": 13.0, "Bader_charge_e": -0.29}, "top_over_its_two_ends_eV": {"r²SCAN": [1.08, 0.76]}, "top_over_the_lowest_form_eV": {"r²SCAN": 1.4}}], "lowest_route_along_[001]": {"hops_in_a_repeat": 10, "repeat_A": {"[001]": 3.8, "[1-20]": 0.0}, "highest_hop": 2, "migration_barrier_eV": {"r²SCAN": 0.98, "PBEsol": 1.04, "RPBE": 0.93}}, "lowest_route_along_[1-20]": {"hops_in_a_repeat": 14, "repeat_A": {"[001]": 1.9, "[1-20]": 4.25}, "highest_hop": 3, "migration_barrier_eV": {"r²SCAN": 1.4, "PBEsol": 1.53, "RPBE": 1.25}}}, {"defect": "S as an interstitial, or on a site beside an interstitial Rh atom", "searched": {"PET-MAD": {"starts": 154, "forms": 43, "paths": 747}, "r²SCAN": {"forms": 11, "paths": 13, "further_tops_looked_at": 18}}, "forms": [{"form": "A", "S": {"height_A": 0.04, "neighbours_A": {"Rh": [2.18, 2.18, 2.19, 2.2, 2.25, 2.26]}, "next_atom_beyond_those_A": 3.4, "Voronoi_volume_A3": 11.4, "from_the_nearest_Rh_site_A": 1.9, "Bader_charge_e": -0.28}, "over_the_lowest_form_eV": {"r²SCAN": 0.0}}, {"form": "B", "S": {"height_A": 0.06, "neighbours_A": {"Rh": [2.23, 2.23, 2.29, 2.38, 2.38, 2.42, 2.42]}, "next_atom_beyond_those_A": 2.9, "Voronoi_volume_A3": 11.3, "from_the_nearest_Rh_site_A": 2.16, "Bader_charge_e": -0.38}, "over_the_lowest_form_eV": {"r²SCAN": 0.11}}, {"form": "C", "S": {"height_A": 0.04, "neighbours_A": {"Rh": [2.15, 2.17, 2.17, 2.25, 2.27]}, "next_atom_beyond_those_A": 3.03, "Voronoi_volume_A3": 12.5, "from_the_nearest_Rh_site_A": 1.64, "Bader_charge_e": -0.26}, "over_the_lowest_form_eV": {"r²SCAN": 0.38}}, {"form": "D", "S": {"height_A": 0.03, "neighbours_A": {"Rh": [2.22, 2.22, 2.28, 2.28, 2.31, 2.31]}, "next_atom_beyond_those_A": 3.37, "Voronoi_volume_A3": 12.7, "from_the_nearest_Rh_site_A": 1.82, "Bader_charge_e": -0.3}, "host_atoms_well_off_their_sites": 2, "over_the_lowest_form_eV": {"r²SCAN": 0.43}}, {"form": "E", "S": {"height_A": 1.04, "neighbours_A": {"Rh": [2.26, 2.28, 2.31, 2.32, 2.36, 2.45]}, "next_atom_beyond_those_A": 2.99, "Voronoi_volume_A3": 13.0, "from_the_nearest_Rh_site_A": 0.74, "Bader_charge_e": -0.35}, "Rh_atom_farthest_off_a_site": {"height_A": 0.47, "neighbours_A": {"S": [2.28], "Rh": [2.36, 2.43, 2.48, 2.61, 2.66, 2.68, 2.81, 2.84]}, "next_atom_beyond_those_A": 3.26, "Voronoi_volume_A3": 13.3, "from_the_nearest_Rh_site_A": 1.68}, "S_to_that_A": 2.28, "host_atoms_well_off_their_sites": 1, "over_the_lowest_form_eV": {"r²SCAN": 0.86}}], "lowest_form_over_the_lowest_state_of_S_here_eV": {"r²SCAN": 0.0, "PBEsol": 0.06, "RPBE": 0.0}, "main_hops": [{"hop": 1, "between_forms": ["C", "C"], "atoms_that_move_A": [["S", 2.23]], "S_at_the_top": {"height_A": 0.3, "neighbours_A": {"Rh": [2.14, 2.2, 2.23, 2.3, 2.51]}, "next_atom_beyond_those_A": 2.85, "Voronoi_volume_A3": 13.3, "Bader_charge_e": -0.32}, "top_over_its_two_ends_eV": {"r²SCAN": [0.72, 0.72]}, "top_over_the_lowest_form_eV": {"r²SCAN": 1.1}}, {"hop": 2, "between_forms": ["D", "E"], "atoms_that_move_A": [["Rh", 1.72], ["S", 1.7]], "S_at_the_top": {"height_A": 0.59, "neighbours_A": {"Rh": [2.15, 2.19, 2.25, 2.27, 2.32]}, "next_atom_beyond_those_A": 2.81, "Voronoi_volume_A3": 13.0, "Bader_charge_e": -0.31}, "top_over_its_two_ends_eV": {"r²SCAN": [1.05, 0.62]}, "top_over_the_lowest_form_eV": {"r²SCAN": 1.48}}], "lowest_route_along_[001]": {"hops_in_a_repeat": 3, "repeat_A": {"[001]": 3.8, "[1-20]": 0.0}, "highest_hop": 1, "migration_barrier_eV": {"r²SCAN": 1.1, "PBEsol": 1.12, "RPBE": 1.04}}, "lowest_route_along_[1-20]": {"hops_in_a_repeat": 4, "repeat_A": {"[001]": 1.9, "[1-20]": 4.25}, "highest_hop": 2, "migration_barrier_eV": {"r²SCAN": 1.48, "PBEsol": 1.53, "RPBE": 1.36}}}], "result": {"in the perfect crystal": {"carried_in_r²SCAN_by": "S in place of Rh, with one Rh vacancy", "activation_energy_eV": {"r²SCAN": 2.17, "PBEsol": 2.5, "RPBE": 2.07}}, "along [001]": {"carried_in_r²SCAN_by": "S as an interstitial, or on a site beside an interstitial Rh atom", "activation_energy_eV": {"r²SCAN": 1.1, "PBEsol": 1.17, "RPBE": 1.04}}, "along [1-20]": {"carried_in_r²SCAN_by": "S as an interstitial, or on a site beside an interstitial Rh atom", "activation_energy_eV": {"r²SCAN": 1.48, "PBEsol": 1.59, "RPBE": 1.36}}, "segregation_energy_eV_negative_if_bound": {"r²SCAN": -1.8, "PBEsol": -1.81, "RPBE": -1.65}, "easiest_top_over_the_lowest_state_in_the_perfect_crystal_eV": {"r²SCAN": -0.7, "PBEsol": -0.64, "RPBE": -0.61}, "easiest_direction_less_the_perfect_crystal_eV": {"r²SCAN": -1.07, "PBEsol": -1.33, "RPBE": -1.04}, "agreement": "The methods agree on the sign. In r²SCAN, PBEsol and RPBE the activation energy is lower along the boundary. They span 0.29 eV, or 22% of the largest.", "with_the_segregation_energy_counted": {"about": "That difference plus the segregation energy is the change in the activation energy of the flux of S, while it's dilute and in equilibrium with the perfect crystal. A strongly bound one soon fills its sites, and then gains less.", "easiest_direction_less_the_perfect_crystal_eV": {"r²SCAN": -2.87, "PBEsol": -3.14, "RPBE": -2.69}, "agreement": "The methods agree on the sign. In r²SCAN, PBEsol and RPBE that flux has a lower activation energy along the boundary. They span 0.45 eV, or 14% of the largest."}, "log10_rates": {"about": "The common logarithm of (kT/h) exp(−E/kT), per second, with that activation energy as E. The prefactor is assumed, and entropies and correlation are left out, so it may be off by a few powers of ten.", "at_100_C": {"easiest direction": {"r²SCAN": -2.0, "PBEsol": -2.9, "RPBE": -1.2, "spread": 1.7}, "perfect crystal": {"r²SCAN": -16.4, "PBEsol": -20.9, "RPBE": -15.1, "spread": 5.8}}, "at_400_C": {"easiest direction": {"r²SCAN": 4.9, "PBEsol": 4.4, "RPBE": 5.4, "spread": 1.0}, "perfect crystal": {"r²SCAN": -3.1, "PBEsol": -5.6, "RPBE": -2.4, "spread": 3.2}}}}, "structures": {"of": "S as an interstitial, or on a site beside an interstitial Rh atom, at the boundary, relaxed in r²SCAN", "cell_A": [[9.5016, -4.2492, 0.0], [0.0, 8.4984, 0.0], [0.0, 0.0, 26.248]], "boundary_at_z_A": 13.12, "symbols": "Rh Rh Rh Rh Rh Rh Rh Rh Rh Rh Rh Rh Rh Rh Rh Rh Rh Rh Rh Rh Rh Rh Rh Rh Rh Rh Rh Rh Rh Rh Rh Rh Rh Rh Rh Rh Rh Rh Rh Rh Rh Rh Rh Rh Rh Rh Rh Rh Rh Rh Rh Rh Rh Rh Rh Rh Rh Rh Rh Rh Rh Rh Rh Rh Rh Rh Rh Rh Rh Rh Rh Rh Rh Rh Rh Rh Rh Rh Rh Rh Rh Rh Rh Rh Rh Rh Rh Rh Rh Rh Rh Rh Rh Rh Rh Rh Rh Rh Rh Rh Rh Rh Rh Rh Rh Rh Rh Rh Rh Rh Rh Rh Rh Rh Rh Rh Rh Rh Rh Rh Rh Rh Rh Rh Rh Rh Rh Rh Rh Rh Rh Rh Rh Rh Rh Rh Rh Rh Rh Rh Rh Rh Rh Rh Rh Rh Rh Rh Rh Rh S", "lowest_form_A": [[0.95, 2.61, 1.15], [2.85, 0.88, 1.79], [2.85, 0.83, 24.38], [0.95, 2.54, 25.02], [0.95, 0.02, 26.21], [4.75, 2.61, 1.15], [6.65, 0.88, 1.79], [6.65, 0.83, 24.38], [4.75, 2.54, 25.02], [4.75, 0.02, 26.21], [2.85, 6.86, 1.15], [4.75, 5.13, 1.79], [4.75, 5.08, 24.38], [2.85, 6.79, 25.02], [2.85, 4.27, 26.21], [8.55, 2.61, 1.15], [10.45, 0.88, 1.79], [10.45, 0.83, 24.38], [8.55, 2.54, 25.02], [8.55, 0.02, 26.21], [6.65, 6.86, 1.15], [8.55, 5.13, 1.79], [8.55, 5.08, 24.38], [6.65, 6.79, 25.02], [6.65, 4.27, 26.21], [-0.95, 3.43, 2.68], [0.95, 1.7, 3.56], [2.85, 0.02, 4.36], [-0.95, 2.56, 5.22], [0.95, 0.87, 6.09], [0.95, 3.42, 6.88], [2.86, 1.73, 7.75], [0.95, 0.02, 8.61], [0.95, 2.58, 9.42], [-0.93, 3.39, 11.17], [0.92, 1.69, 11.88], [0.93, 4.2, 13.09], [0.92, 1.67, 14.29], [-0.93, 3.37, 14.99], [2.83, 0.85, 15.88], [0.95, 2.55, 16.74], [-0.95, 4.23, 17.55], [2.86, 1.69, 18.42], [0.95, 3.38, 19.28], [0.95, 0.82, 20.07], [-0.95, 2.52, 20.94], [0.95, 4.22, 21.81], [0.95, 1.65, 22.6], [-0.95, 3.38, 23.49], [2.85, 3.43, 2.68], [4.75, 1.7, 3.56], [6.65, 0.02, 4.36], [2.85, 2.56, 5.22], [4.75, 0.87, 6.08], [4.75, 3.43, 6.87], [6.65, 1.73, 7.75], [4.75, 0.03, 8.6], [4.75, 2.58, 9.4], [6.67, 0.88, 10.28], [2.81, 3.4, 11.21], [4.75, 1.81, 11.84], [4.75, 4.24, 13.08], [4.75, 1.8, 14.33], [2.81, 3.38, 14.96], [6.67, 0.85, 15.88], [4.75, 2.54, 16.77], [2.85, 4.23, 17.54], [6.65, 1.69, 18.42], [4.75, 3.39, 19.3], [4.75, 0.82, 20.09], [2.85, 2.52, 20.95], [4.75, 4.22, 21.81], [4.75, 1.65, 22.6], [2.85, 3.38, 23.49], [0.95, 7.68, 2.68], [2.85, 5.95, 3.56], [4.75, 4.27, 4.35], [0.95, 6.81, 5.22], [2.85, 5.11, 6.1], [2.85, 7.67, 6.88], [4.75, 5.97, 7.77], [2.85, 4.27, 8.62], [2.84, 6.83, 9.42], [4.75, 5.07, 10.33], [0.93, 7.64, 11.17], [2.82, 5.9, 11.89], [2.56, 8.43, 13.08], [2.82, 5.88, 14.28], [0.93, 7.62, 14.99], [4.75, 5.04, 15.83], [2.84, 6.79, 16.74], [0.95, 8.48, 17.55], [4.75, 5.93, 18.4], [2.85, 7.63, 19.28], [2.85, 5.07, 20.06], [0.95, 6.77, 20.94], [2.85, 8.47, 21.81], [2.85, 5.9, 22.6], [0.95, 7.63, 23.49], [6.65, 3.43, 2.68], [8.55, 1.7, 3.56], [10.45, 0.02, 4.36], [6.65, 2.56, 5.22], [8.55, 0.87, 6.09], [8.55, 3.42, 6.88], [10.45, 1.72, 7.76], [8.55, 0.02, 8.61], [8.55, 2.58, 9.42], [10.45, 0.85, 10.3], [6.69, 3.4, 11.21], [8.58, 1.69, 11.88], [8.57, 4.2, 13.09], [8.58, 1.66, 14.29], [6.69, 3.38, 14.96], [10.45, 0.82, 15.86], [8.55, 2.55, 16.74], [6.65, 4.23, 17.54], [10.45, 1.68, 18.4], [8.55, 3.38, 19.28], [8.55, 0.82, 20.07], [6.65, 2.52, 20.95], [8.55, 4.22, 21.81], [8.55, 1.65, 22.6], [6.65, 3.38, 23.49], [4.75, 7.68, 2.68], [6.65, 5.95, 3.56], [8.55, 4.27, 4.36], [4.75, 6.81, 5.23], [6.65, 5.12, 6.1], [6.65, 7.67, 6.88], [8.55, 5.97, 7.76], [6.65, 4.27, 8.62], [6.66, 6.83, 9.42], [8.56, 5.1, 10.3], [4.75, 7.58, 11.08], [6.68, 5.9, 11.89], [6.95, 8.43, 13.08], [6.68, 5.88, 14.28], [4.75, 7.56, 15.09], [8.56, 5.07, 15.86], [6.66, 6.79, 16.74], [4.75, 8.49, 17.56], [8.55, 5.93, 18.4], [6.65, 7.63, 19.28], [6.65, 5.07, 20.06], [4.75, 6.76, 20.94], [6.65, 8.47, 21.81], [6.65, 5.9, 22.6], [4.75, 7.63, 23.49], [2.83, 0.88, 10.28], [4.75, -0.08, 13.08]], "top_of_the_easiest_route_A": [[0.95, 2.61, 1.15], [2.85, 0.88, 1.79], [2.85, 0.83, 24.38], [0.95, 2.54, 25.02], [0.95, 0.02, 26.21], [4.75, 2.61, 1.15], [6.65, 0.88, 1.79], [6.65, 0.83, 24.38], [4.75, 2.54, 25.02], [4.75, 0.02, 26.21], [2.85, 6.86, 1.15], [4.75, 5.13, 1.79], [4.75, 5.08, 24.38], [2.85, 6.79, 25.02], [2.85, 4.27, 26.21], [8.55, 2.61, 1.15], [10.45, 0.88, 1.79], [10.45, 0.83, 24.38], [8.55, 2.54, 25.02], [8.55, 0.02, 26.21], [6.65, 6.86, 1.15], [8.55, 5.13, 1.79], [8.55, 5.08, 24.38], [6.65, 6.79, 25.02], [6.65, 4.27, 26.21], [-0.95, 3.44, 2.69], [0.95, 1.72, 3.57], [2.85, 0.04, 4.37], [-0.95, 2.59, 5.23], [0.94, 0.91, 6.1], [0.94, 3.48, 6.89], [2.84, 1.78, 7.76], [0.94, 0.08, 8.62], [0.93, 2.64, 9.43], [2.82, 0.92, 10.26], [-0.91, 3.48, 11.2], [0.96, 1.76, 11.9], [0.99, 4.25, 13.09], [0.96, 1.59, 14.29], [-0.93, 3.32, 14.92], [2.84, 0.76, 15.88], [0.95, 2.49, 16.74], [-0.95, 4.18, 17.54], [2.86, 1.64, 18.41], [0.94, 3.34, 19.27], [0.95, 0.78, 20.06], [-0.95, 2.49, 20.94], [0.95, 4.2, 21.8], [0.95, 1.63, 22.6], [-0.95, 3.37, 23.48], [2.85, 3.44, 2.68], [4.75, 1.72, 3.57], [6.65, 0.04, 4.36], [2.85, 2.6, 5.23], [4.75, 0.9, 6.1], [4.75, 3.47, 6.89], [6.65, 1.78, 7.77], [4.76, 0.09, 8.64], [4.74, 2.66, 9.42], [6.64, 0.94, 10.33], [2.79, 3.51, 11.19], [4.51, 1.8, 11.86], [4.69, 4.22, 13.1], [4.58, 1.65, 14.32], [2.81, 3.36, 14.96], [6.66, 0.78, 15.86], [4.75, 2.49, 16.75], [2.85, 4.18, 17.56], [6.66, 1.64, 18.4], [4.76, 3.34, 19.28], [4.76, 0.78, 20.06], [2.85, 2.49, 20.94], [4.75, 4.2, 21.81], [4.75, 1.63, 22.6], [2.85, 3.37, 23.48], [0.95, 7.69, 2.68], [2.85, 5.97, 3.57], [4.75, 4.29, 4.36], [0.95, 6.84, 5.23], [2.85, 5.16, 6.1], [2.85, 7.72, 6.89], [4.76, 6.02, 7.78], [2.85, 4.32, 8.62], [2.86, 6.89, 9.43], [4.74, 5.15, 10.34], [1.0, 7.76, 11.2], [2.84, 6.01, 11.9], [2.83, 8.48, 13.11], [2.84, 5.85, 14.29], [1.0, 7.6, 14.96], [4.72, 4.99, 15.87], [2.87, 6.74, 16.73], [0.96, 8.43, 17.55], [4.76, 5.88, 18.4], [2.86, 7.59, 19.27], [2.85, 5.03, 20.07], [0.95, 6.74, 20.94], [2.85, 8.44, 21.8], [2.85, 5.88, 22.6], [0.95, 7.62, 23.48], [6.65, 3.44, 2.68], [8.55, 1.72, 3.57], [10.45, 0.04, 4.37], [6.65, 2.6, 5.22], [8.55, 0.9, 6.1], [8.54, 3.47, 6.88], [10.46, 1.78, 7.77], [8.54, 0.09, 8.64], [8.55, 2.66, 9.42], [10.46, 0.93, 10.27], [6.64, 3.43, 11.28], [8.76, 1.81, 11.86], [8.6, 4.22, 13.1], [8.72, 1.64, 14.31], [6.66, 3.2, 14.91], [10.47, 0.76, 15.88], [8.56, 2.49, 16.75], [6.65, 4.17, 17.52], [10.46, 1.64, 18.4], [8.55, 3.34, 19.28], [8.55, 0.79, 20.06], [6.65, 2.49, 20.94], [8.55, 4.2, 21.81], [8.55, 1.63, 22.6], [6.65, 3.37, 23.48], [4.75, 7.69, 2.68], [6.65, 5.97, 3.57], [8.55, 4.29, 4.36], [4.75, 6.84, 5.23], [6.65, 5.16, 6.11], [6.65, 7.72, 6.9], [8.54, 6.02, 7.78], [6.65, 4.32, 8.66], [6.65, 6.9, 9.46], [8.55, 5.15, 10.34], [4.7, 7.73, 11.19], [6.64, 6.0, 11.89], [6.64, 9.69, 12.96], [6.63, 5.64, 14.38], [4.78, 7.57, 14.9], [8.58, 4.98, 15.87], [6.65, 6.74, 16.74], [4.76, 8.43, 17.53], [8.55, 5.88, 18.4], [6.66, 7.59, 19.27], [6.65, 5.03, 20.06], [4.76, 6.74, 20.94], [6.65, 8.44, 21.8], [6.65, 5.88, 22.6], [4.75, 7.62, 23.48], [6.82, -0.89, 13.43]]}, "run_times": ["search for forms and paths on the learned potential PET-MAD, 38 runs (107 to 151 atoms): 2 to 1,666 s each on 8 vCPUs (AMD EPYC, Intel Xeon).", "search for forms and paths on the learned potential PET-MAD, 2 runs (149 to 151 atoms): 4,986 to 5,955 s each on 16 vCPUs (Intel Xeon).", "r²SCAN relaxations of forms, paths and saddles in the DFT code, 67 runs (149 to 151 atoms): 98 to 1,411 s each on 16 vCPUs (AMD EPYC, Intel Xeon).", "r²SCAN single point, with a search for lower electronic states, in the DFT code, 22 runs (107 to 151 atoms): 33 to 81 s each on one H100.", "PBEsol stresses of the perfect crystal, for its lattice, in the DFT code (1 atoms): 6 s on 16 vCPUs (AMD EPYC).", "PBEsol single point, with a search for lower electronic states, in the DFT code (150 atoms): 926 s on 16 vCPUs (Intel Xeon).", "RPBE stresses of the perfect crystal, for its lattice, in the DFT code (1 atoms): 5 s on 16 vCPUs (AMD EPYC).", "RPBE single point, with a search for lower electronic states, in the DFT code (150 atoms): 549 s on 16 vCPUs (AMD EPYC).", "PBEsol single point, with a search for lower electronic states, in the DFT code, 7 runs (149 to 151 atoms): 25 to 28 s each on one H100.", "RPBE single point, with a search for lower electronic states, in the DFT code, 7 runs (149 to 151 atoms): 26 to 36 s each on one H100.", "r²SCAN single point, with a search for lower electronic states, in the DFT code, 2 runs (108 to 150 atoms): 39 to 61 s each on one H200.", "PBEsol single point, with a search for lower electronic states, in the DFT code (150 atoms): 33 s on one H200.", "RPBE single point, with a search for lower electronic states, in the DFT code (150 atoms): 27 s on one H200.", "r²SCAN relaxations of forms, paths and saddles in the DFT code, 16 runs (107 to 109 atoms): 236 to 4,610 s each on 8 vCPUs (AMD EPYC, Intel Xeon).", "r²SCAN single point, with a search for lower electronic states, in the DFT code, 4 runs (108 to 109 atoms): 283 to 557 s each on 16 vCPUs (AMD EPYC, Intel Xeon).", "PBEsol single point, with a search for lower electronic states, in the DFT code, 6 runs (107 to 109 atoms): 139 to 1,728 s each on 8 vCPUs (AMD EPYC, Intel Xeon).", "RPBE single point, with a search for lower electronic states, in the DFT code, 6 runs (107 to 109 atoms): 259 to 1,487 s each on 8 vCPUs (AMD EPYC, Intel Xeon)."]}